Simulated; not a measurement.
{"film": "amorphous In–Ga–Zn oxide (In:Ga:Zn = 2:1:3)", "defect": "an oxygen vacancy", "series": "Oxygen vacancies in amorphous In–Ga–Zn oxide (In:Ga:Zn = 2:1:3), from site to site", "method": "Plane-wave PAW DFT in our DFT code, at the one k-point (¼, ¼, ¼) and at the film's own fixed lattice. r²SCAN found the structures, with the middle of a smooth cutoff at 330 eV in the searches and then at 540 eV. HSE06, DD-PBE0 and HISS are single points at those structures, at 510 eV. DD-PBE0 has 1/ε∞ = 0.26 of exact exchange, by the film's calculated ε∞, and HISS is a double range-separated hybrid. An even number of electrons was relaxed without spin, and then tested for a lower magnetic state in r²SCAN, but in the hybrids only at saddles with a narrow gap. \"HSE06, relaxed\" is no single point, but has each structure converged again in HSE06. At each charge DFT relaxed starting structures about the site, and for a full shell that stayed there a learned potential proposed more. The lowest form at the site was taken, which needn't be the lowest in the cell. Where hops were searched, it then settled, step by step, into any lower minimum that it reaches with its electrons kept, either over less than 0.2 eV or, if that minimum is no hop away, by a way no higher than its lowest hop. Values are for the settled form unless they say otherwise. A vacancy lies at that O site of the perfect film which is left over when all O are matched to those by the least movement, so it can move while trapped electrons stay on some of the same metals. An ionised one often settles at another site, and its main level then includes that move. Annealing, which wasn't done, would let an ionised one find lower sites and the glass close up further about it, and so raise its levels. A hop moves an O or H by over 1.5 Å to another site, or changes what an H is bonded to. It keeps any trapped electrons at every minimum and saddle on its way, and in r²SCAN has a barrier back of at least 0.15 eV. Its barrier is r²SCAN's highest saddle over the start, with no zero-point energy or correction for images. Where it has several, those within 0.1 eV of that one were tested too, and some lower ones, as where its prefactor is large. Its rate adds the waiting time over any of them that lengthens the wait by a quarter or more in some method. An untested one may still be the slowest. A rate is along that one way, and counts no time in any minimum but the start. A hop's end may fall further. A single hop may be undone, so these aren't the activation energies of diffusion. Climbing-image nudged elastic bands (NEBs) ran towards the likeliest neighbouring minima. A saddle was sought at each hump, and any that converged was relaxed down both sides, until saddles, or NEBs with no hump, joined the two ends, or a few rounds had run. The lowest hops found are given, with each sort of end in turn. Rates are from harmonic transition-state theory with quantum modes and no thermal expansion, times Skodje and Truhlar's tunnelling factor for a parabolic barrier. A prefactor is one saddle's rate divided by exp(−barrier/kT), so it includes the zero-point energy, which the barrier leaves out. Every method's rate has r²SCAN's prefactor, in which any other mode within 15 cm⁻¹ of zero counts as 15. The modes are the whole cell's, at the lower cutoff. Structures and charges are r²SCAN's. In, Ga and Zn count as bonded to O within 2.65, 2.35 and 2.5 Å, and to H within 2.45, 2.2 and 2.25. A bond to O is broken or made if it passes that by 0.15 Å on both sides. Coordinates are in Å from the O, the vacant site, the H or the middle of two H.", "film's_making": "The film is modelled by 7 cubic, periodic and stoichiometric cells of 162 atoms, with no surface and no hydrogen of their own. A learned potential cooled each from a melt, at 10 K/ps from 1,900 to 700 K, at no pressure. 3 more of this film's cells were dropped for beginning to crystallise. r²SCAN relaxed the cells to zero pressure, though a cube keeps a shear stress of about 1 GPa, and aged them: it put a vacancy (neutral, and +2) or a proton at each O, or a hydride beside each metal atom, relaxed, undid that and relaxed again, and kept any form that was over 0.04 eV lower with no O–O or metal–metal bond. A wider search can still find lower ones. A sputtered or ALD film isn't made so, and its structure may differ.", "known_errors": "At 34 sites r²SCAN's search was repeated with twice the effort and another seed. Of their 50 lowest barriers, 37 stayed within 0.05 eV. The rest moved by a median of 24%, and three several-fold, mostly as the defect began in another form. At the full cutoff and with opposite finite differences, 12 hops' r²SCAN prefactors moved by 0.08 of a decade (root mean square; 20%), but the harmonic approximation itself wasn't tested. Converged again in cells eight times as large, in r²SCAN at the lower cutoff, 61 barriers moved by 0.10 eV (root mean square; 12% of their mean), and most where the defect rearranges the film widely. Nine more had saddles whose filled level lay over r²SCAN's conduction edge or within 0.3 eV of it, and at least four of those ionised. Even with their electrons kept at the defect, the nine fell by 25% on average (17% in HSE06 at those structures), and two by over 75%. At the same structures, 31 r²SCAN barriers differed in VASP by 0.05 eV (root mean square; 6%). Against the RPA at the same structures, 36 barriers of defects with H were on average 12% lower in r²SCAN, and 7 to 8% in HSE06 and DD-PBE0, while HISS's scattered by 12%. For 24 of bare vacancies, the root mean square difference was 5% in HSE06 and DD-PBE0, 10% in r²SCAN and 14% in HISS. ", "lab_check": "We found no measured barrier or rate that is known to be this defect's, so these values are unchecked. Models of films' anneals and transistors' drift that were built on like calculations have missed their tests against measurements.", "cell": {"atoms": "In24 Ga12 Zn36 O90", "side_Å": 12.69, "film's_density_g/cm³": 6.06}, "site": "cell 3, site 135 (In4), an O that was chosen at random, apart from its cell's others", "charges": [{"charge": "+2", "start": {"vacant_O_site_in_the_perfect_film,_which_isn't_the_chosen_one": {"its_metals_(and_how_many_O_each_has)": "Zn at 1.95 Å (4 O), In at 2.10 Å (5 O), Zn at 2.13 Å (6 O), In at 2.24 Å (6 O)", "Bader_charge_e": -1.29, "electron's_potential_energy_over_the_mean_at_O_eV": 0.65}}, "search": "20 relaxations at neighbouring places, 88 NEBs and 91 saddles", "hops": [{"hop": "the vacancy moves", "saddles_on_the_way": 8, "at_the_highest": "a rearrangement on the way", "film's_change": {"furthest_move": "O by 2.14 Å", "move_over_0.5_Å": "6 O and 2 Zn", "bonds_broken": "1 In–O, 1 Ga–O and 5 Zn–O", "bonds_made": "3 In–O and 3 Zn–O"}, "saddle": {"its_unstable_mode_moves_most": "O", "moving_O's_metals": "In at 2.11 Å (5 O), In at 2.18 Å (6 O), In at 2.20 Å (6 O)", "atoms_within_3.5_Å_of_the_moving_O_xyz": "O 0.00 0.00 0.00; In -0.05 0.16 -2.10; In -1.46 -0.99 1.28; In 1.52 1.24 1.00; Zn 1.87 -1.80 -0.39; O 2.34 -0.69 1.13; O -2.73 0.40 0.18; O 2.04 -0.47 -1.93; In -1.59 2.40 0.08; O -1.13 2.10 -1.89; O -0.04 2.69 1.42; O -0.11 -2.04 2.52; O 1.77 2.70 -0.66; O -1.80 -0.80 -2.66; O 0.99 0.92 3.19; O -1.73 -3.01 0.37", "imaginary_wavenumber_cm⁻¹": 85}, "end": {"metals_about_the_emptied_site": "In2Zn2"}, "end_over_the_start_eV": {"r²SCAN": 0.37, "HSE06": 0.26, "DD-PBE0": 0.24, "HISS": 0.01, "HSE06, relaxed": 0.24}, "barrier_eV": {"r²SCAN": 0.55, "HSE06": 0.41, "DD-PBE0": 0.39, "HISS": 0.12, "HSE06, relaxed": 0.39}, "barrier's_range_across_methods": {"eV": 0.43, "percent_of_their_mean": 115}, "zero-point_change_eV": 0.1, "other_saddles_that_slow_it": [{"over_r²SCAN's_highest_eV": {"r²SCAN": -0.01, "HSE06": 0.03, "DD-PBE0": 0.04, "HISS": 0.11}, "imaginary_wavenumber_cm⁻¹": 71, "zero-point_change_eV": 0.07, "prefactor_THz": {"100 °C": 0.68, "250 °C": 1.0, "400 °C": 1.3}}, {"over_r²SCAN's_highest_eV": {"r²SCAN": -0.02, "HSE06": -0.01, "DD-PBE0": -0.01, "HISS": 0.01}, "imaginary_wavenumber_cm⁻¹": 51, "zero-point_change_eV": 0.09, "prefactor_THz": {"100 °C": 0.47, "250 °C": 0.8, "400 °C": 1.0}}, {"over_r²SCAN's_highest_eV": {"r²SCAN": -0.06, "HSE06": -0.05, "DD-PBE0": -0.05, "HISS": -0.04}, "imaginary_wavenumber_cm⁻¹": 61, "zero-point_change_eV": 0.1, "prefactor_THz": {"100 °C": 0.39, "250 °C": 0.67, "400 °C": 0.85}}, {"over_r²SCAN's_highest_eV": {"r²SCAN": -0.08, "HSE06": 0.02, "DD-PBE0": 0.04, "HISS": 0.27}, "imaginary_wavenumber_cm⁻¹": 72, "zero-point_change_eV": 0.0, "prefactor_THz": {"100 °C": 15.0, "250 °C": 16.0, "400 °C": 17.0}}, {"over_r²SCAN's_highest_eV": {"r²SCAN": -0.1, "HSE06": -0.05, "DD-PBE0": -0.04, "HISS": 0.1}, "imaginary_wavenumber_cm⁻¹": 112, "zero-point_change_eV": 0.03, "prefactor_THz": {"100 °C": 8.8, "250 °C": 11.0, "400 °C": 12.0}}, {"over_r²SCAN's_highest_eV": {"r²SCAN": -0.15, "HSE06": -0.09, "DD-PBE0": -0.07, "HISS": 0.09}, "imaginary_wavenumber_cm⁻¹": 66, "zero-point_change_eV": 0.03, "prefactor_THz": {"100 °C": 1.8, "250 °C": 2.2, "400 °C": 2.3}}, {"over_r²SCAN's_highest_eV": {"r²SCAN": -0.18, "HSE06": -0.07, "DD-PBE0": -0.06, "HISS": 0.12}, "imaginary_wavenumber_cm⁻¹": 103, "zero-point_change_eV": 0.03, "prefactor_THz": {"100 °C": 2.7, "250 °C": 3.4, "400 °C": 3.8}}], "rates": {"100 °C": {"prefactor_THz": 1.1, "log10_of_the_rate_per_second": {"r²SCAN": 4.0, "HSE06": 5.6, "DD-PBE0": 5.8, "HISS": 7.8, "HSE06, relaxed": 5.8}, "range_in_decades": 3.8}, "250 °C": {"prefactor_THz": 1.9, "log10_of_the_rate_per_second": {"r²SCAN": 6.3, "HSE06": 7.4, "DD-PBE0": 7.6, "HISS": 9.2, "HSE06, relaxed": 7.6}, "range_in_decades": 2.9}, "400 °C": {"prefactor_THz": 2.5, "log10_of_the_rate_per_second": {"r²SCAN": 7.5, "HSE06": 8.4, "DD-PBE0": 8.5, "HISS": 9.8, "HSE06, relaxed": 8.5}, "range_in_decades": 2.3}}, "notes": ["Its rates count the other saddles given too, while the barrier and the prefactor beside them are those of r²SCAN's highest alone. A height over it is from single points at both saddles, as the search left them, with spin tested only at a narrow gap. Relaxed HSE06 takes HSE06's."]}, {"hop": "the vacancy moves", "saddles_on_the_way": 8, "film's_change": {"furthest_move": "O by 2.22 Å", "move_over_0.5_Å": "8 O and 3 Zn", "bonds_broken": "3 In–O, 1 Ga–O and 8 Zn–O", "bonds_made": "3 In–O and 8 Zn–O"}, "saddle": {"its_unstable_mode_moves_most": "O", "moving_O's_metals": "Zn at 1.95 Å (4 O), Zn at 1.97 Å (4 O), In at 2.04 Å (5 O)", "atoms_within_3.5_Å_of_the_moving_O_xyz": "O 0.00 0.00 0.00; Zn 0.31 -1.21 1.50; Zn 1.01 -1.05 -1.33; In -1.80 0.94 -0.09; Zn 2.35 0.84 0.67; O 1.13 0.31 2.38; O 1.07 -2.46 0.02; O -0.88 2.19 -1.70; O 0.53 -0.21 -2.94; Zn 0.80 1.68 -2.43; O -1.85 1.24 2.12; O 3.02 -0.56 -0.56", "imaginary_wavenumber_cm⁻¹": 47}, "end": {"metals_about_the_emptied_site": "InZn3"}, "end_over_the_start_eV": {"r²SCAN": -0.09, "HSE06": -0.28, "DD-PBE0": -0.29, "HISS": -0.52, "HSE06, relaxed": -0.27}, "barrier_eV": {"r²SCAN": 0.72, "HSE06": 0.52, "DD-PBE0": 0.5, "HISS": 0.19}, "barrier's_range_across_methods": {"eV": 0.53, "percent_of_their_mean": 110}, "zero-point_change_eV": 0.11, "other_saddles_that_slow_it": [{"over_r²SCAN's_highest_eV": {"r²SCAN": -0.25, "HSE06": -0.09, "DD-PBE0": -0.07, "HISS": 0.19}, "imaginary_wavenumber_cm⁻¹": 72, "zero-point_change_eV": 0.0, "prefactor_THz": {"100 °C": 15.0, "250 °C": 16.0, "400 °C": 17.0}}], "rates": {"100 °C": {"prefactor_THz": 0.15, "log10_of_the_rate_per_second": {"r²SCAN": 1.4, "HSE06": 4.2, "DD-PBE0": 4.5, "HISS": 7.9}, "range_in_decades": 6.5}, "250 °C": {"prefactor_THz": 0.28, "log10_of_the_rate_per_second": {"r²SCAN": 4.5, "HSE06": 6.4, "DD-PBE0": 6.7, "HISS": 9.2}, "range_in_decades": 4.8}, "400 °C": {"prefactor_THz": 0.37, "log10_of_the_rate_per_second": {"r²SCAN": 6.2, "HSE06": 7.7, "DD-PBE0": 7.9, "HISS": 9.9}, "range_in_decades": 3.8}}, "notes": ["At the saddle, a run in relaxed HSE06 failed.", "Its rates count the other saddle given too, while the barrier and the prefactor beside them are those of r²SCAN's highest alone. A height over it is from single points at both saddles, as the search left them, with spin tested only at a narrow gap."]}, {"hop": "the vacancy moves", "saddles_on_the_way": 10, "film's_change": {"furthest_move": "O by 2.82 Å", "move_over_0.5_Å": "12 O, 5 Zn and 1 In", "bonds_broken": "5 In–O, 1 Ga–O and 8 Zn–O", "bonds_made": "5 In–O, 1 Ga–O and 9 Zn–O"}, "saddle": {"its_unstable_mode_moves_most": "O", "moving_O's_metals": "Zn at 1.98 Å (4 O), In at 2.03 Å (5 O), Zn at 2.25 Å (5 O), In at 2.51 Å (6 O)", "atoms_within_3.5_Å_of_the_moving_O_xyz": "O 0.00 0.00 0.00; Zn -0.25 -1.96 0.14; In 1.32 1.51 -0.34; Zn -2.20 0.47 -0.08; In -0.11 0.21 2.50; O -1.96 -1.56 -0.74; O 0.98 1.91 1.78; O -0.61 -1.95 2.04; O -2.10 0.82 1.89; In -1.31 -1.32 -2.71; O 3.29 0.72 -0.22; O 0.70 -1.66 -2.87; O 0.17 3.42 -0.36", "imaginary_wavenumber_cm⁻¹": 53}, "end": {"metals_about_the_emptied_site": "In2Zn"}, "end_over_the_start_eV": {"r²SCAN": 0.4, "HSE06": 0.21, "DD-PBE0": 0.2, "HISS": 0.01, "HSE06, relaxed": 0.21}, "barrier_eV": {"r²SCAN": 0.82, "HSE06": 0.63, "DD-PBE0": 0.61, "HISS": 0.46, "HSE06, relaxed": 0.63}, "barrier's_range_across_methods": {"eV": 0.36, "percent_of_their_mean": 57}, "zero-point_change_eV": 0.06, "rates": {"100 °C": {"prefactor_THz": 0.14, "log10_of_the_rate_per_second": {"r²SCAN": 0.1, "HSE06": 2.7, "DD-PBE0": 2.8, "HISS": 4.9, "HSE06, relaxed": 2.6}, "range_in_decades": 4.8}, "250 °C": {"prefactor_THz": 0.19, "log10_of_the_rate_per_second": {"r²SCAN": 3.4, "HSE06": 5.2, "DD-PBE0": 5.3, "HISS": 6.9, "HSE06, relaxed": 5.2}, "range_in_decades": 3.5}, "400 °C": {"prefactor_THz": 0.21, "log10_of_the_rate_per_second": {"r²SCAN": 5.2, "HSE06": 6.6, "DD-PBE0": 6.7, "HISS": 7.9, "HSE06, relaxed": 6.6}, "range_in_decades": 2.7}}}]}], "note_on_the_runs": "A run of rough relaxations has up to four, with the time of all and the steps of the longest.", "run_times": ["rough r²SCAN relaxations of a search, in our DFT code, 7 runs (161 atoms): 184 to 911 s each on 4 vCPUs (AMD EPYC, Intel Xeon).", "rough r²SCAN bands, with their saddles and descents, in our DFT code, 24 runs (161 atoms): 105 to 1,929 s each on 8 vCPUs (AMD EPYC, Intel Xeon).", "rough r²SCAN bands, with their saddles and descents, in our DFT code, 64 runs (161 atoms): 197 to 4,443 s each on 4 vCPUs (AMD EPYC, Intel Xeon).", "r²SCAN saddle search and single point, in our DFT code, 3 runs (161 atoms): 314 to 447 s each on 8 vCPUs (Intel Xeon).", "single points in HSE06, DD-PBE0, HISS, with the search for lower states, in our DFT code, 6 runs (161 atoms): 41 to 76 s each on one H100.", "HSE06 saddle search and single point, in our DFT code, 2 runs (161 atoms): 29 to 47 s each on one H100.", "r²SCAN relaxation and single point, in our DFT code, 3 runs (161 atoms): 191 to 516 s each on 8 vCPUs (AMD EPYC, Intel Xeon).", "HSE06 relaxation and single point, in our DFT code, 3 runs (161 atoms): 22 to 33 s each on one H100.", "the whole cell's rough r²SCAN force constants, by finite differences, in our DFT code, 13 runs (161 atoms): 151 to 204 s each on one H100.", "single points in r²SCAN, HSE06, DD-PBE0, HISS, with the search for lower states, in our DFT code, 12 runs (161 atoms): 38 to 57 s each on one H100."]}